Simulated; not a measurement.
{"formula": "Tl3At2Br", "space_group": "Immm", "property": "Bader charges", "method": {"name": "r²SCAN+rVV10, with Bader's analysis of the density", "program": "our DFT code", "known_error": "In our tests on over 100 crystals, our DFT code's and VASP's mean charges of an element differed by 0.01 e in the median, and by about 0.3 e at most, in perchlorates, where our DFT code's match a calculation with all the electrons."}, "notes": ["A Bader charge is not an oxidation state: in a salt it's usually smaller, and in an alloy it also counts how the atoms share the space.", "Our own script averages the atoms' charges, and gives any maximum of the density on a bond between two like atoms of a non-metal or metalloid to those atoms.", "The values leave out spin–orbit coupling.", "The remaining notes are on the crystal's structure and ground state.", "Nearly all the compounds of At from which the hull is built are copies of like elements' compounds, so a missing competing phase is likelier than usual.", "Spin–orbit coupling, left out unless a result names it, is strong in At. In our r²SCAN tests it raised four astatides' formation energies by 0.2 eV per At atom, lowered KAtF₄'s by as much, and narrowed the astatides' gaps by up to 0.9 eV.", "Without spin–orbit coupling, the gap in r²SCAN+rVV10 of a halide of Tl or Pb is typically about 10% too narrow.", "With spin–orbit coupling a gap in r²SCAN+rVV10 is usually too narrow, so it needn't be nearer the real one than the gap without."], "values": {"mean_charges_e": {"Tl": 0.57, "At": -0.52, "Br": -0.68}, "mean_basin_volumes_Å3": {"Tl": 33.9, "At": 52.9, "Br": 40.0}}, "structure": {"cell": {"a": 4.906, "b": 6.928, "c": 14.55}, "sites": [["Tl", "2a", 0, 0, 0], ["Tl", "4i", 0, 0, 0.3496], ["At", "4j", 0.5, 0, 0.1735], ["Br", "2d", 0.5, 0, 0.5]], "relaxed_in": "r²SCAN+rVV10", "starting_structure": "a guess, made by putting other elements into another crystal's structure, with its cell estimated from like compounds, by learned potentials and a fit to DFT's volumes"}, "ground_state": {"method": "r²SCAN+rVV10", "program": "our DFT code", "energy_above_hull_meV_per_atom": 32, "magnetic_order": "none"}, "run_times": {"this_property": ["Our DFT code, r²SCAN+rVV10 single point with Bader charges (6 atoms, 160 k-points): 32 s on 4 vCPUs (Intel Xeon)."]}}